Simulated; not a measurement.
{"material": "Fd-3m LaRu₂(110) on C222₁ BaNb₂O₆(010)", "family": "metals on semiconductors and insulators", "design": {"substrate": "BaNb2O6", "film": "LaRu2", "fit": 1}, "method": "One abrupt interface between two stoichiometric slabs in vacuum, at 0 K, with the film strained to the substrate. Indices are on the axes of each space group's standard setting. Each crystal was relaxed beforehand in r²SCAN+rVV10 in VASP. The learned potential PET-MAD ranked its faces and endings, and with D3 chose the arrangement, and but for magnetic metals and some other magnets set the film's thinning and inner displacements and each slab's far face, which DFT holds as they are. r²SCAN+rVV10 in our DFT code (PAW, 480 eV, dipole correction) relaxed up to 6 Å on each side of the interface, and the same atoms of each slab alone, for up to three pairs of endings. The values are those of the pair with the highest work of separation less the cost of its two cuts, which is the potential's less what the bare slabs gain in DFT. Band edges are those of the unstrained bulk crystals in HSE06, plus any spin–orbit shift from r²SCAN in VASP, lined up by the atoms' potentials in each slab's middle, and followed to the interface along any field there.", "check_against_measurements": {"summary": "The barriers were compared with published measurements on 249 pairs, whatever face was measured and with a pair's two barriers related by its measured gap, and were 0.45 eV off for electrons and 0.53 for holes (root mean square), with the largest misses on wide gaps. Their differences between two substrates under one metal beat predicting none, though for electrons only narrowly without the gaps of over 5 eV, but those between two metals on one substrate didn't: they were 0.44 eV off against 0.38, though 70% of those measured at 0.2 eV or more had the right sign. The works were compared with those of 62 pairs, mostly from liquid drops on ceramics or glass and then raised by 28% (the median by which the solid metals' calculated surface energies exceed their liquids' measured surface tensions), and were 0.76 J/m² too high on average, most of all on nitrides, SiC and diamond, and their differences were worse than predicting none (1.04 against 0.54 J/m²). The dipole is unchecked. Where two metals' barriers were calculated to differ by 0.65 eV or more, the measured difference was typically a third of that, so a ranking of metals is the calculation's, and may not hold in real contacts. The 25 electron barriers that were calculated at 0.6 eV or less, with 1.5 eV or more for holes, were 0.5 eV too low on average. About a fifth of the library was added after this comparison: most of its magnets, ordered alloys and semimetals, every crystal of over 24 atoms, and those with Pr, Nd or a noble gas. Eleven electron barriers with those metals, seven of them Cr's, were then 0.77 eV off, or 0.43 without Cr on BN, which was 2.2 eV too low. Three more were stopped unfinished.", "properties": {"electron barrier": {"bar": "missed, with an error in a change of substrate of 0.63 eV, against a bar of 0.40 and 1.31 for predicting no change", "least_change_taken_as_resolved": "0.65 eV"}, "hole barrier": {"bar": "missed, with an error in a change of substrate of 0.80 eV, against a bar of 0.40 and 1.71 for predicting no change", "least_change_taken_as_resolved": "0.8 eV"}}, "failed": {"a barrier's change between two metals on one substrate": "an error of 0.44 eV, against a bar of 0.40 and 0.38 for predicting no change", "work of separation": "an error in a change of 1.04 J/m², against a bar of 0.45 and 0.54 for predicting no change"}}, "known_limit": "Against measurements of liquid metals on crystals with a gap, this method's works of separation did worse than predicting no change. They are those of ideal, clean faces, and can be many times the measured ones, above all on diamond, SiC and nitrides.", "warnings": ["Only those faces of BaNb₂O₆ that have small cells were tried, so it may have one of lower energy.", "Nothing tests how far the two crystals would react in time, or whether this interface could be grown. Other faces, endings or oxygen contents can give very different values."], "caution": "Some of these results are doubtful; see the notes after them.", "substrate": {"formula": "BaNb2O6", "space_group": "C222_1", "lattice_lengths_A": [7.748, 12.237, 10.291], "face": "(010)", "cells_in_the_ending": 1, "outer_planes_before_relaxing": "O₂, BaO₂ at 0.9 Å, BaNb₄O₂ at 1.6 Å, O₂ at 2.0 Å (the cut goes through a plane of O₄, and leaves it partly filled, with O₂)", "on_the_relaxed_bare_face": "each element's outermost atom lies at a depth of 0.0 Å for O, 1.1 Å for Ba and 1.4 Å for Nb", "hse06_gap_eV": 4.34, "r2scan_rvv10_gap_without_spin_orbit_coupling_eV": 3.36, "spin_orbit_coupling_included": true, "bare_ionisation_energy_eV": 7.89, "bare_electron_affinity_eV": 3.55}, "film": {"formula": "LaRu2", "space_group": "Fd-3m", "lattice_lengths_A": [7.657, 7.657, 7.657], "face": "(110)", "cells_in_the_ending": 1, "outer_planes_before_relaxing": "Ru, La₂Ru₂ at 1.4 Å, Ru₂ at 2.7 Å (the cut goes through a plane of Ru₂, and leaves it partly filled, with Ru)", "on_the_relaxed_bare_face": "each element's outermost atom lies at a depth of 0.0 Å for Ru and 0.3 Å for La", "note": "The lattice lengths are the unstrained crystal's, and the bare levels the strained film's.", "bare_work_function_eV": 3.32}, "fit": "2 cells of LaRu₂(110) on 1 of BaNb₂O₆(010), with [001] along [100], in 79.7 Å² and 168 atoms; the film is strained by +1.2% and −5.0% in the plane and +3.2% along its normal", "values": {"electron_barrier_eV": 0.46, "hole_barrier_eV": 3.88, "work_of_separation_J_per_m2": 1.58, "shortest_distance_across_A": 2.01, "interface_dipole_eV": -0.69}, "standard_errors": {"work_of_separation_J_per_m2": 0.03, "electron_barrier_eV": 0.05, "hole_barrier_eV": 0.05, "interface_dipole_eV": 0.19}, "definitions": {"electron_barrier_eV": "The substrate's conduction edge less the Fermi level.", "hole_barrier_eV": "The Fermi level less the substrate's valence edge.", "work_of_separation_J_per_m2": "The energy to part the interface into two relaxed slabs, with the film still strained.", "shortest_distance_across_A": "The shortest distance between an atom of the substrate and one of the film.", "interface_dipole_eV": "How far joining raises the film's levels against the substrate's, from where a common vacuum level puts them.", "standard_errors": "Rough allowances for tied endings, a field in a slab, charge in r²SCAN's bands or a semimetal's gap on the k-mesh. They aren't statistical, and leave out the method's own error."}, "search": ["the learned potential PET-MAD, with D3's dispersion, relaxed 32 placings of 3 pairs of endings, and has a work of separation of 1.69 J/m² for this one", "BaNb₂O₆ ends, before relaxing and in one cell of its face, in O₂, BaO₂ at 0.9 Å, BaNb₄O₂ at 1.6 Å, O₂ at 2.0 Å (the cut goes through a plane of O₄, and leaves it partly filled, with O₂)", "LaRu₂ ends, before relaxing and in one cell of its face, in Ru, La₂Ru₂ at 1.4 Å, Ru₂ at 2.7 Å (the cut goes through a plane of Ru₂, and leaves it partly filled, with Ru)"], "other_endings": ["in the same DFT with LaRu₂ ending in Ru₂, La₂Ru₂ at 1.4 Å, Ru₂ at 2.7 Å, which ranks 0.02 J/m² behind: electron barrier 0.56 eV, hole barrier 3.78 eV, dipole −0.31 eV and work of separation 1.64 J/m², with a bare work function of 3.81 eV for LaRu₂ and Ru–O nearest across (its joined cell's furthest atom, of Ru, moved 1.36 Å; less sure, for a rearranged joined cell, a rearranged bare slab and a slab that may have changed form)", "in the same DFT with LaRu₂ ending in La₂Ru₂, Ru₂ at 1.4 Å, La₂Ru₂ at 2.7 Å, which ranks 0.25 J/m² behind: electron barrier 0.39 eV, hole barrier 3.96 eV, dipole −1.12 eV and work of separation 1.35 J/m², with a bare work function of 2.81 eV for LaRu₂ and Ru–O nearest across (its joined cell's furthest atom, of O, moved 1.22 Å; less sure, for a rearranged joined cell)", "another pair of endings ties with the first, in this ranking or in the potential's alone, so its values could have come first"], "bonding": "shortest distance across 2.01 Å (Ru–O, the film's atom first); contacts within 1.17 times their covalent radii and 0.7 Å of both atoms' shortest: Ru–O 6.3 per nm² at 2.01–2.24 Å, La–O 7.5 per nm² at 2.47–2.74 Å, Ru–Nb 2.5 per nm² at 2.49–2.61 Å, Ru–Ba 2.5 per nm² at 3.87–4.19 Å", "structure": {"cell_A": [[7.748, 0.0, 0.0], [0.0, 10.291, 0.0], [0.0, 0.0, 46.08]], "symbols": "O O Ba O O O O Ba Nb Nb Nb Nb O O O O O O O O O O O O Nb Nb Nb Nb Ba O O O O Ba O O O O Ba O O O O Ba Nb Nb Nb Nb O O O O O O O O O O O O Nb Nb Nb Nb Ba O O O O Ba O O O O Ba O O O O Ba Nb Nb Nb Nb O O O O O O O O O O O O Nb Nb Nb Nb Ba O O O O Ba O O Ru La La Ru Ru Ru Ru La La Ru Ru Ru Ru La La Ru Ru Ru Ru La La Ru Ru Ru Ru La La Ru Ru Ru Ru La La Ru Ru Ru Ru La La Ru Ru Ru Ru La La Ru Ru Ru Ru La La Ru Ru Ru Ru La La Ru Ru Ru", "substrate_atoms": 108, "positions_from_the_learned_potential_A": [[2.14, 5.66, 6.97], [5.61, 9.77, 6.96], [3.87, 7.71, 8.14], [1.72, 2.68, 8.13], [6.03, 2.46, 8.13], [7.62, 4.85, 8.37], [0.12, 0.29, 8.37], [0.0, 7.72, 8.83], [1.81, 0.95, 8.88], [5.94, 4.18, 8.88], [2.05, 4.62, 8.39], [5.69, 0.52, 8.38], [3.74, 0.78, 8.49], [4.0, 4.36, 8.51], [2.17, 9.2, 9.53], [5.58, 6.23, 9.53], [2.16, 6.31, 9.52], [5.58, 9.12, 9.52], [1.72, 1.23, 10.7], [6.03, 3.91, 10.7], [1.78, 4.02, 10.65], [5.97, 1.12, 10.64], [7.74, 6.29, 11.23], [0.01, 9.15, 11.23], [1.89, 9.38, 11.45], [5.86, 6.06, 11.45], [2.04, 5.71, 11.4], [5.71, 9.73, 11.4], [3.88, 2.57, 11.79], [3.86, 9.98, 11.7], [3.89, 5.45, 11.7], [2.24, 7.7, 12.19], [5.51, 7.74, 12.19], [0.0, 2.57, 12.28], [6.25, 5.15, 13.17], [1.5, 0.0, 13.17], [1.46, 5.15, 13.17], [6.29, 0.0, 13.17], [0.0, 7.72, 14.05], [5.52, 2.58, 14.14], [2.23, 2.57, 14.14], [3.88, 4.8, 14.63], [3.87, 0.35, 14.63], [3.87, 7.72, 14.74], [5.66, 0.75, 14.86], [2.09, 4.4, 14.86], [5.94, 4.35, 14.92], [1.81, 0.79, 14.92], [0.01, 1.2, 15.12], [7.74, 3.95, 15.12], [6.06, 9.17, 15.63], [1.69, 6.26, 15.63], [6.06, 6.26, 15.65], [1.68, 9.17, 15.65], [5.56, 1.12, 16.8], [2.19, 4.03, 16.8], [5.56, 4.03, 16.83], [2.19, 1.12, 16.83], [3.87, 6.34, 17.33], [3.88, 9.09, 17.33], [5.69, 9.5, 17.54], [2.06, 5.94, 17.54], [5.96, 5.89, 17.59], [1.79, 9.54, 17.59], [0.0, 2.57, 17.72], [7.74, 9.94, 17.83], [0.0, 5.49, 17.83], [6.1, 7.72, 18.32], [1.65, 7.72, 18.32], [3.87, 2.57, 18.4], [2.37, 5.15, 19.29], [5.38, 0.0, 19.29], [5.33, 5.15, 19.29], [2.42, 0.0, 19.29], [3.88, 7.74, 20.26], [1.64, 2.57, 20.35], [6.12, 2.6, 20.25], [0.01, 4.84, 20.72], [0.02, 0.33, 20.68], [0.03, 7.71, 20.6], [1.82, 0.7, 20.99], [5.96, 4.47, 20.97], [2.05, 4.39, 21.01], [5.77, 0.84, 20.96], [3.92, 1.12, 21.23], [3.87, 4.01, 21.24], [2.08, 9.17, 21.84], [5.59, 6.28, 21.82], [2.07, 6.22, 21.89], [5.79, 9.19, 21.86], [1.7, 1.11, 22.95], [6.09, 4.02, 22.9], [1.67, 3.98, 22.95], [6.18, 1.18, 22.85], [7.7, 5.83, 24.2], [0.06, 9.7, 24.35], [1.95, 9.56, 23.84], [5.87, 5.83, 23.78], [1.98, 5.79, 23.84], [5.85, 9.66, 23.72], [3.89, 2.57, 23.55], [3.92, 9.99, 23.73], [3.86, 5.36, 24.01], [2.05, 7.68, 24.08], [5.73, 7.79, 24.29], [0.07, 2.56, 24.26], [1.73, 4.79, 25.66], [5.69, 0.61, 25.4], [4.05, 4.99, 39.12], [7.45, 4.97, 38.38], [5.01, 2.41, 38.64], [2.24, 3.62, 38.02], [2.23, 6.34, 38.01], [0.29, 2.4, 36.75], [4.4, 4.97, 36.72], [3.35, 2.39, 35.4], [1.32, 4.96, 35.34], [6.19, 6.29, 35.52], [6.15, 3.65, 35.51], [4.29, 4.93, 33.94], [0.41, 2.36, 33.99], [7.2, 4.88, 32.64], [5.23, 2.31, 32.64], [2.39, 3.67, 32.63], [2.3, 6.24, 32.63], [0.37, 2.32, 31.24], [4.33, 4.86, 31.25], [3.37, 2.25, 29.95], [1.39, 4.87, 29.8], [6.26, 6.24, 29.77], [6.22, 3.68, 29.79], [4.34, 4.88, 28.49], [0.35, 2.34, 28.46], [7.4, 5.12, 26.88], [5.21, 2.29, 27.1], [2.47, 3.61, 27.11], [2.35, 6.28, 27.05], [4.67, 5.02, 25.94], [4.05, 10.13, 39.12], [7.45, 10.12, 38.38], [5.01, 7.55, 38.64], [2.24, 8.76, 38.02], [2.23, 1.19, 38.01], [0.29, 7.54, 36.75], [4.4, 10.12, 36.72], [3.35, 7.53, 35.4], [1.32, 10.1, 35.34], [6.19, 1.14, 35.52], [6.15, 8.8, 35.51], [4.29, 10.08, 33.94], [0.41, 7.51, 33.99], [7.2, 10.03, 32.64], [5.23, 7.45, 32.64], [2.39, 8.82, 32.63], [2.3, 1.1, 32.63], [0.4, 7.42, 31.23], [4.31, 10.03, 31.25], [3.4, 7.41, 29.91], [1.33, 9.99, 29.94], [6.29, 1.04, 29.78], [6.14, 8.82, 29.66], [4.21, 9.99, 28.48], [0.38, 7.51, 28.49], [7.48, 9.97, 26.87], [5.04, 7.54, 26.7], [2.36, 8.65, 27.24], [2.28, 1.28, 27.19], [3.66, 10.18, 25.77]], "relaxed_positions_A": [[2.14, 5.66, 6.97], [5.61, 9.77, 6.96], [3.87, 7.71, 8.14], [1.72, 2.68, 8.13], [6.03, 2.46, 8.13], [7.62, 4.85, 8.37], [0.12, 0.29, 8.37], [0.0, 7.72, 8.83], [1.81, 0.95, 8.88], [5.94, 4.18, 8.88], [2.05, 4.62, 8.39], [5.69, 0.52, 8.38], [3.74, 0.78, 8.49], [4.0, 4.36, 8.51], [2.17, 9.2, 9.53], [5.58, 6.23, 9.53], [2.16, 6.31, 9.52], [5.58, 9.12, 9.52], [1.72, 1.23, 10.7], [6.03, 3.91, 10.7], [1.78, 4.02, 10.65], [5.97, 1.12, 10.64], [7.74, 6.29, 11.23], [0.01, 9.15, 11.23], [1.89, 9.38, 11.45], [5.86, 6.06, 11.45], [2.04, 5.71, 11.4], [5.71, 9.73, 11.4], [3.88, 2.57, 11.79], [3.86, 9.98, 11.7], [3.89, 5.45, 11.7], [2.24, 7.7, 12.19], [5.51, 7.74, 12.19], [0.0, 2.57, 12.28], [6.25, 5.15, 13.17], [1.5, 0.0, 13.17], [1.46, 5.15, 13.17], [6.29, 0.0, 13.17], [0.0, 7.72, 14.05], [5.52, 2.58, 14.14], [2.23, 2.57, 14.14], [3.88, 4.8, 14.63], [3.87, 0.35, 14.63], [3.87, 7.72, 14.74], [5.66, 0.75, 14.86], [2.09, 4.4, 14.86], [5.94, 4.35, 14.92], [1.81, 0.79, 14.92], [0.01, 1.2, 15.12], [7.74, 3.95, 15.12], [6.06, 9.17, 15.63], [1.69, 6.26, 15.63], [6.06, 6.26, 15.65], [1.68, 9.17, 15.65], [5.56, 1.12, 16.8], [2.19, 4.03, 16.8], [5.56, 4.03, 16.83], [2.19, 1.12, 16.83], [3.87, 6.34, 17.33], [3.88, 9.09, 17.33], [5.69, 9.5, 17.54], [2.06, 5.94, 17.54], [5.96, 5.89, 17.59], [1.79, 9.54, 17.59], [0.0, 2.57, 17.72], [7.74, 9.94, 17.83], [0.0, 5.49, 17.83], [6.1, 7.72, 18.32], [1.65, 7.72, 18.32], [3.87, 2.57, 18.4], [2.37, 5.15, 19.29], [5.38, 0.0, 19.29], [5.33, 5.15, 19.29], [2.42, 0.0, 19.29], [3.88, 7.75, 20.34], [1.67, 2.57, 20.32], [6.1, 2.62, 20.24], [0.0, 4.84, 20.72], [0.02, 0.37, 20.68], [0.04, 7.7, 20.66], [1.83, 0.67, 21.04], [5.95, 4.52, 21.03], [2.03, 4.35, 21.03], [5.78, 0.88, 20.96], [3.92, 1.13, 21.23], [3.87, 4.02, 21.25], [2.1, 9.16, 21.82], [5.6, 6.29, 21.81], [2.05, 6.2, 21.9], [5.81, 9.19, 21.84], [1.71, 1.1, 22.96], [6.1, 4.02, 22.92], [1.64, 3.95, 22.93], [6.16, 1.2, 22.84], [7.7, 5.84, 24.26], [0.05, 9.7, 24.32], [1.97, 9.53, 23.9], [5.84, 5.84, 23.87], [1.95, 5.76, 23.86], [5.87, 9.66, 23.71], [3.89, 2.58, 23.59], [3.94, 9.99, 23.72], [3.82, 5.36, 23.99], [2.06, 7.67, 24.1], [5.71, 7.81, 24.33], [0.06, 2.53, 24.29], [1.74, 4.63, 25.57], [5.7, 0.57, 25.41], [4.03, 4.99, 39.19], [7.44, 4.97, 38.45], [5.0, 2.41, 38.71], [2.23, 3.62, 38.09], [2.22, 6.34, 38.08], [0.28, 2.4, 36.82], [4.39, 4.97, 36.79], [3.34, 2.39, 35.47], [1.3, 4.96, 35.41], [6.18, 6.29, 35.59], [6.14, 3.65, 35.58], [4.28, 4.93, 34.01], [0.4, 2.37, 34.06], [7.19, 4.88, 32.71], [5.22, 2.31, 32.71], [2.38, 3.67, 32.7], [2.29, 6.24, 32.7], [0.28, 2.32, 31.3], [4.36, 4.9, 31.28], [3.4, 2.25, 30.07], [1.42, 4.85, 29.9], [6.29, 6.2, 29.74], [6.35, 3.75, 29.81], [4.27, 4.88, 28.48], [0.37, 2.3, 28.46], [7.44, 5.08, 26.87], [5.22, 2.27, 27.21], [2.52, 3.62, 27.12], [2.26, 6.27, 27.01], [4.66, 5.05, 25.91], [4.03, 10.13, 39.19], [7.44, 10.12, 38.45], [5.0, 7.56, 38.71], [2.23, 8.76, 38.09], [2.22, 1.19, 38.08], [0.28, 7.54, 36.82], [4.39, 10.12, 36.79], [3.34, 7.53, 35.47], [1.3, 10.1, 35.41], [6.18, 1.14, 35.59], [6.14, 8.8, 35.58], [4.28, 10.08, 34.01], [0.4, 7.51, 34.06], [7.19, 10.03, 32.71], [5.22, 7.46, 32.71], [2.38, 8.82, 32.7], [2.29, 1.1, 32.7], [0.31, 7.43, 31.28], [4.34, 9.99, 31.32], [3.36, 7.4, 29.96], [1.33, 9.97, 29.99], [6.32, 1.0, 29.82], [6.11, 8.84, 29.66], [4.16, 9.97, 28.52], [0.36, 7.42, 28.45], [7.49, 9.94, 26.91], [4.95, 7.58, 26.76], [2.32, 8.73, 27.18], [2.27, 1.29, 27.23], [3.68, 10.21, 25.74]], "largest_force_eV_per_A": 0.073}, "notes_on_the_results": {"warnings": ["BaNb₂O₆'s bare levels, and so the dipole, are those of its partly filled plane, and may be far from a real surface's. So may the line-up, where the crystals hardly bond."]}, "run_times": ["structure search with the learned potential PET-MAD and D3 (168 atoms): 397 s on 16 vCPUs (Intel Xeon).", "r²SCAN+rVV10 potentials and edges of a bulk crystal in our DFT code (36 atoms): 14 s on 16 vCPUs (AMD EPYC).", "HSE06 band edges of a bulk crystal in our DFT code (36 atoms): 18 s on 60 vCPUs (AMD EPYC).", "r²SCAN+rVV10 relaxation of a slab in our DFT code, 7 runs (60 to 168 atoms): 83 to 1,016 s each on 16 vCPUs (AMD EPYC, Intel Xeon).", "r²SCAN+rVV10 single point of a slab in our DFT code, 3 runs (168 atoms): 184 to 250 s each on 60 vCPUs (Intel Xeon).", "r²SCAN+rVV10 single point of a slab in our DFT code, 4 runs (60 to 108 atoms): 104 to 157 s each on 16 vCPUs (Intel Xeon)."]}